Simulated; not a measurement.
{"series": "The 180° wall on (21-30), an IDB* with a kink every 2½ cells, whose step moves those kinks, in AlN, with Y in place of Al, neutral, at (0.333, 0.667, 0) of the non-polar parent's cell", "what_changes": "the biaxial strain", "about": "These values are gathered from the members' own records, and the series may have further members that aren't given here. A pair of members is compared in the methods that have both. The methods disagree on it if two put it in opposite orders, each by more than any stated margin, and it's otherwise too close to tell if one is within that margin. Signs are counted likewise. A percentage is null where the mean size is within the margin. Agreement between methods doesn't show that they're right.", "quantities": [{"quantity": "the defect's binding energy to the wall, in eV", "methods_and_checks": ["Plane-wave PAW DFT at 0 K in the DFT code. The structures are r²SCAN+rVV10's, and the other methods are single points on those, scaled to their own lattices. No measured binding energy was found. In cells of 1.5 to 2.25 times the area, those of 54 cases in wurtzites changed on average by 7% of their mean size (one more took another form), three in PbTiO₃ by 27% and nine in HfO₂ by 23%."], "members": [{"member": "−2%", "note": "The lowest place is at an end of the range, so a deeper one may lie beyond it.", "r²SCAN+rVV10": 0.078, "r²SCAN": 0.078, "PBEsol": 0.062, "LDA": 0.066, "HSE06": 0.071}, {"member": "0%", "r²SCAN+rVV10": 0.071, "r²SCAN": 0.062, "PBEsol": 0.088, "LDA": 0.092, "HSE06": 0.082}, {"member": "+2%", "r²SCAN+rVV10": 0.147, "r²SCAN": 0.139, "PBEsol": 0.157, "LDA": 0.164, "HSE06": 0.153}, {"member": "+4%", "r²SCAN+rVV10": 0.187, "r²SCAN": 0.179, "PBEsol": 0.19, "LDA": 0.198, "HSE06": 0.189}], "agreement": {"margin": 0.02, "all methods": {"on_each_member's_sign": {"agree": 4, "disagree": 0}, "on_each_pair's_order": {"agree": 5, "disagree": 0, "too_close_to_tell": 1}}, "r²SCAN against r²SCAN+rVV10": {"on_each_member's_sign": {"agree": 4, "disagree": 0}, "on_each_pair's_order": {"agree": 5, "disagree": 0, "too_close_to_tell": 1}, "mean_difference": -0.00625, "mean_absolute_difference_as_percent_of_the_mean_size": 5.2, "mean_absolute_difference_in_changes_between_members_as_percent_of_their_mean_size": 6.5}, "PBEsol against r²SCAN+rVV10": {"on_each_member's_sign": {"agree": 4, "disagree": 0}, "on_each_pair's_order": {"agree": 5, "disagree": 0, "too_close_to_tell": 1}, "mean_difference": 0.0035, "mean_absolute_difference_as_percent_of_the_mean_size": 9.5, "mean_absolute_difference_in_changes_between_members_as_percent_of_their_mean_size": 25.4}, "LDA against r²SCAN+rVV10": {"on_each_member's_sign": {"agree": 4, "disagree": 0}, "on_each_pair's_order": {"agree": 5, "disagree": 0, "too_close_to_tell": 1}, "mean_difference": 0.00925, "mean_absolute_difference_as_percent_of_the_mean_size": 12.6, "mean_absolute_difference_in_changes_between_members_as_percent_of_their_mean_size": 25.2}, "HSE06 against r²SCAN+rVV10": {"on_each_member's_sign": {"agree": 4, "disagree": 0}, "on_each_pair's_order": {"agree": 5, "disagree": 0, "too_close_to_tell": 1}, "mean_difference": 0.003, "mean_absolute_difference_as_percent_of_the_mean_size": 5.4, "mean_absolute_difference_in_changes_between_members_as_percent_of_their_mean_size": 13.9}}}, {"quantity": "the barrier of the step through the defect, as the mean of its two directions, less the clean wall's, in eV", "methods_and_checks": ["Plane-wave PAW DFT at 0 K in the DFT code. The structures are r²SCAN+rVV10's, and the other methods are single points on those, scaled to their own lattices. These barriers are for a periodic cell, and none has been checked against a measurement. In AlN eight defects' effects on one changed by 100% of their mean size, on average, in a cell of twice the area."], "members": [{"member": "−2%", "note": "The lowest place is at an end of the range, so a deeper one may lie beyond it.", "r²SCAN+rVV10": -0.23, "r²SCAN": -0.22, "PBEsol": -0.219, "LDA": -0.23, "HSE06": -0.22}, {"member": "0%", "r²SCAN+rVV10": -0.214, "r²SCAN": -0.206, "PBEsol": -0.203, "LDA": -0.213, "HSE06": -0.204}, {"member": "+2%", "r²SCAN+rVV10": -0.192, "r²SCAN": -0.187, "PBEsol": -0.182, "LDA": -0.19, "HSE06": -0.183}, {"member": "+4%", "r²SCAN+rVV10": -0.171, "r²SCAN": -0.166, "PBEsol": -0.16, "LDA": -0.166, "HSE06": -0.162}], "agreement": {"margin": 0.02, "all methods": {"on_each_member's_sign": {"agree": 4, "disagree": 0}, "on_each_pair's_order": {"agree": 4, "disagree": 0, "too_close_to_tell": 2}}, "r²SCAN against r²SCAN+rVV10": {"on_each_member's_sign": {"agree": 4, "disagree": 0}, "on_each_pair's_order": {"agree": 4, "disagree": 0, "too_close_to_tell": 2}, "mean_difference": 0.007, "mean_absolute_difference_as_percent_of_the_mean_size": 3.5, "mean_absolute_difference_in_changes_between_members_as_percent_of_their_mean_size": 9.0}, "PBEsol against r²SCAN+rVV10": {"on_each_member's_sign": {"agree": 4, "disagree": 0}, "on_each_pair's_order": {"agree": 5, "disagree": 0, "too_close_to_tell": 1}, "mean_difference": 0.0108, "mean_absolute_difference_as_percent_of_the_mean_size": 5.3, "mean_absolute_difference_in_changes_between_members_as_percent_of_their_mean_size": 1.5}, "LDA against r²SCAN+rVV10": {"on_each_member's_sign": {"agree": 4, "disagree": 0}, "on_each_pair's_order": {"agree": 5, "disagree": 0, "too_close_to_tell": 1}, "mean_difference": 0.002, "mean_absolute_difference_as_percent_of_the_mean_size": 1.0, "mean_absolute_difference_in_changes_between_members_as_percent_of_their_mean_size": 8.0}, "HSE06 against r²SCAN+rVV10": {"on_each_member's_sign": {"agree": 4, "disagree": 0}, "on_each_pair's_order": {"agree": 5, "disagree": 0, "too_close_to_tell": 1}, "mean_difference": 0.0095, "mean_absolute_difference_as_percent_of_the_mean_size": 4.7, "mean_absolute_difference_in_changes_between_members_as_percent_of_their_mean_size": 2.0}}}, {"quantity": "the highest climb to pass the defect, in the harder direction, less the clean wall's barrier, in eV", "methods_and_checks": ["Plane-wave PAW DFT at 0 K in the DFT code. The structures are r²SCAN+rVV10's, and the other methods are single points on those, scaled to their own lattices. These barriers are for a periodic cell, and none has been checked against a measurement. In AlN eight defects' effects on one changed by 100% of their mean size, on average, in a cell of twice the area."], "members": [{"member": "−2%", "note": "The lowest place is at an end of the range, so a deeper one may lie beyond it.", "r²SCAN+rVV10": 0.265, "r²SCAN": 0.267, "PBEsol": 0.213, "LDA": 0.222, "HSE06": 0.243}, {"member": "0%", "r²SCAN+rVV10": 0.173, "r²SCAN": 0.162, "PBEsol": 0.178, "LDA": 0.185, "HSE06": 0.179}, {"member": "+2%", "r²SCAN+rVV10": 0.222, "r²SCAN": 0.212, "PBEsol": 0.221, "LDA": 0.23, "HSE06": 0.224}, {"member": "+4%", "r²SCAN+rVV10": 0.234, "r²SCAN": 0.226, "PBEsol": 0.227, "LDA": 0.237, "HSE06": 0.232}], "agreement": {"margin": 0.02, "all methods": {"on_each_member's_sign": {"agree": 4, "disagree": 0}, "on_each_pair's_order": {"agree": 3, "disagree": 0, "too_close_to_tell": 3}}, "r²SCAN against r²SCAN+rVV10": {"on_each_member's_sign": {"agree": 4, "disagree": 0}, "on_each_pair's_order": {"agree": 5, "disagree": 0, "too_close_to_tell": 1}, "mean_difference": -0.00675, "mean_absolute_difference_as_percent_of_the_mean_size": 3.5, "mean_absolute_difference_in_changes_between_members_as_percent_of_their_mean_size": 14.2}, "PBEsol against r²SCAN+rVV10": {"on_each_member's_sign": {"agree": 4, "disagree": 0}, "on_each_pair's_order": {"agree": 3, "disagree": 0, "too_close_to_tell": 3}, "mean_difference": -0.0138, "mean_absolute_difference_as_percent_of_the_mean_size": 7.3, "mean_absolute_difference_in_changes_between_members_as_percent_of_their_mean_size": 61.5}, "LDA against r²SCAN+rVV10": {"on_each_member's_sign": {"agree": 4, "disagree": 0}, "on_each_pair's_order": {"agree": 3, "disagree": 0, "too_close_to_tell": 3}, "mean_difference": -0.005, "mean_absolute_difference_as_percent_of_the_mean_size": 7.4, "mean_absolute_difference_in_changes_between_members_as_percent_of_their_mean_size": 59.0}, "HSE06 against r²SCAN+rVV10": {"on_each_member's_sign": {"agree": 4, "disagree": 0}, "on_each_pair's_order": {"agree": 3, "disagree": 0, "too_close_to_tell": 3}, "mean_difference": -0.004, "mean_absolute_difference_as_percent_of_the_mean_size": 3.6, "mean_absolute_difference_in_changes_between_members_as_percent_of_their_mean_size": 30.6}}}]}